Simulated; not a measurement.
{"material": "A free film of polar orthorhombic (Pmn2₁) ZrO2 with (010) faces, 6 layers of cations thick, at its crystal's own lattice, bare", "series": ["A free film of ZrO2, about 1.5 nm thick, at its crystal's own lattice, bare. What changes is the phase and its face.", "A free film of ZrO2 with faces that come from the fluorite cube's {100}, 6 layers of cations thick, at its crystal's own lattice, bare. What changes is the phase and its face.", "A free film of a compound in the phase polar orthorhombic (Pmn2₁) with (010) faces, 6 layers of cations thick, at its crystal's own lattice, bare. What changes is the compound."], "method": "Plane-wave PAW r²SCAN+rVV10 in VASP 6.6.1, with static nuclei, on structures that the learned potential PET-MAD proposed.", "no_result": "In r²SCAN+rVV10 the crystal itself doesn't keep this phase, and relaxes to P42/nmc.", "run_times": ["a crystal's r²SCAN+rVV10 relaxation in VASP, with steps from PET-MAD, 2 runs (12 atoms): 643 to 1,322 s each on 16 vCPUs (AMD EPYC)."]}